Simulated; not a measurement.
{"material": "Pm-3m CoAl(110) on Ia-3 Sc₂O₃(110)", "family": "metals on semiconductors and insulators", "design": {"substrate": "Sc2O3", "film": "CoAl", "fit": 1}, "method": "One abrupt interface between two stoichiometric slabs in vacuum, at 0 K, with the film strained to the substrate. Indices are on the axes of each space group's standard setting. Each crystal was relaxed beforehand in r²SCAN+rVV10 in VASP. The learned potential PET-MAD ranked its faces and endings, and with D3 chose the arrangement, and but for magnetic metals and some other magnets set the film's thinning and inner displacements and each slab's far face, which DFT holds as they are. r²SCAN+rVV10 in our DFT code (PAW, 480 eV, dipole correction) relaxed up to 6 Å on each side of the interface, and the same atoms of each slab alone, for up to three pairs of endings. The values are those of the pair with the highest work of separation less the cost of its two cuts, which is the potential's less what the bare slabs gain in DFT. Band edges are those of the unstrained bulk crystals in HSE06, plus any spin–orbit shift from r²SCAN in VASP, lined up by the atoms' potentials in each slab's middle, and followed to the interface along any field there.", "check_against_measurements": {"summary": "The barriers were compared with published measurements on 249 pairs, whatever face was measured and with a pair's two barriers related by its measured gap, and were 0.45 eV off for electrons and 0.53 for holes (root mean square), with the largest misses on wide gaps. Their differences between two substrates under one metal beat predicting none, though for electrons only narrowly without the gaps of over 5 eV, but those between two metals on one substrate didn't: they were 0.44 eV off against 0.38, though 70% of those measured at 0.2 eV or more had the right sign. The works were compared with those of 62 pairs, mostly from liquid drops on ceramics or glass and then raised by 28% (the median by which the solid metals' calculated surface energies exceed their liquids' measured surface tensions), and were 0.76 J/m² too high on average, most of all on nitrides, SiC and diamond, and their differences were worse than predicting none (1.04 against 0.54 J/m²). The dipole is unchecked. Where two metals' barriers were calculated to differ by 0.65 eV or more, the measured difference was typically a third of that, so a ranking of metals is the calculation's, and may not hold in real contacts. The 25 electron barriers that were calculated at 0.6 eV or less, with 1.5 eV or more for holes, were 0.5 eV too low on average. About a fifth of the library was added after this comparison: most of its magnets, ordered alloys and semimetals, every crystal of over 24 atoms, and those with Pr, Nd or a noble gas. Eleven electron barriers with those metals, seven of them Cr's, were then 0.77 eV off, or 0.43 without Cr on BN, which was 2.2 eV too low. Three more were stopped unfinished.", "properties": {"electron barrier": {"bar": "missed, with an error in a change of substrate of 0.63 eV, against a bar of 0.40 and 1.31 for predicting no change", "least_change_taken_as_resolved": "0.65 eV"}, "hole barrier": {"bar": "missed, with an error in a change of substrate of 0.80 eV, against a bar of 0.40 and 1.71 for predicting no change", "least_change_taken_as_resolved": "0.8 eV"}}, "failed": {"a barrier's change between two metals on one substrate": "an error of 0.44 eV, against a bar of 0.40 and 0.38 for predicting no change", "work of separation": "an error in a change of 1.04 J/m², against a bar of 0.45 and 0.54 for predicting no change"}}, "known_limit": "Against measurements of liquid metals on crystals with a gap, this method's works of separation did worse than predicting no change. They are those of ideal, clean faces, and can be many times the measured ones, above all on diamond, SiC and nitrides.", "warnings": ["Only those faces of Sc₂O₃ that have small cells were tried, so it may have one of lower energy.", "Nothing tests how far the two crystals would react in time, or whether this interface could be grown. Other faces, endings or oxygen contents can give very different values."], "caution": "Some of these results are doubtful; see the notes after them.", "substrate": {"formula": "Sc2O3", "space_group": "Ia-3", "lattice_lengths_A": [9.841, 9.841, 9.841], "face": "(110)", "cells_in_the_ending": 1, "outer_planes_before_relaxing": "ScO₃, Sc₃O₂ at 0.4 Å, O at 0.6 Å, Sc₃O₃ at 2.0 Å", "on_the_relaxed_bare_face": "each element's outermost atom lies at a depth of 0.0 Å for O and 0.3 Å for Sc", "hse06_gap_eV": 5.69, "r2scan_rvv10_gap_without_spin_orbit_coupling_eV": 4.42, "spin_orbit_coupling_included": false, "bare_ionisation_energy_eV": 6.65, "bare_electron_affinity_eV": 0.97}, "film": {"formula": "CoAl", "space_group": "Pm-3m", "lattice_lengths_A": [2.817, 2.817, 2.817], "face": "(110)", "cells_in_the_ending": 1, "outer_planes_before_relaxing": "CoAl, CoAl at 2.0 Å", "on_the_relaxed_bare_face": "each element's outermost atom lies at a depth of 0.0 Å for Al and 0.1 Å for Co", "note": "The lattice lengths are the unstrained crystal's, and the bare levels the strained film's.", "bare_work_function_eV": 4.99}, "fit": "6 cells of CoAl(110) on 1 of Sc₂O₃(110), with [001] along [1-1-1], in 68.5 Å² and 192 atoms; the film is strained by +0.9% and +0.9% in the plane and −0.1% along its normal", "values": {"electron_barrier_eV": 1.62, "hole_barrier_eV": 4.06, "work_of_separation_J_per_m2": 1.25, "shortest_distance_across_A": 1.89, "interface_dipole_eV": 2.4}, "standard_errors": {"work_of_separation_J_per_m2": 0.04, "electron_barrier_eV": 0.21, "hole_barrier_eV": 0.21, "interface_dipole_eV": 0.13, "shortest_distance_across_A": 0.02}, "definitions": {"electron_barrier_eV": "The substrate's conduction edge less the Fermi level.", "hole_barrier_eV": "The Fermi level less the substrate's valence edge.", "work_of_separation_J_per_m2": "The energy to part the interface into two relaxed slabs, with the film still strained.", "shortest_distance_across_A": "The shortest distance between an atom of the substrate and one of the film.", "interface_dipole_eV": "How far joining raises the film's levels against the substrate's, from where a common vacuum level puts them.", "standard_errors": "Rough allowances for tied endings, a field in a slab, charge in r²SCAN's bands or a semimetal's gap on the k-mesh. They aren't statistical, and leave out the method's own error."}, "search": ["the learned potential PET-MAD, with D3's dispersion, relaxed 32 placings of 2 pairs of endings, and has a work of separation of 1.42 J/m² for this one", "Sc₂O₃ ends, before relaxing and in one cell of its face, in ScO₃, Sc₃O₂ at 0.4 Å, O at 0.6 Å, Sc₃O₃ at 2.0 Å", "CoAl ends, before relaxing and in one cell of its face, in CoAl, CoAl at 2.0 Å"], "other_endings": ["in the same DFT with Sc₂O₃ ending in Sc₃O₃, ScO₃ at 0.4 Å, ScO₃ at 1.8 Å, Sc₃O₂ at 2.1 Å, which ranks 0.07 J/m² behind: electron barrier 2.04 eV, hole barrier 3.64 eV, dipole +2.14 eV and work of separation 1.18 J/m², with a bare ionisation energy of 6.50 eV for Sc₂O₃ and Al–O nearest across (its joined cell's furthest atom, of Al, moved 0.32 Å)", "another pair of endings ties with the first, in this ranking or in the potential's alone, so its values could have come first"], "bonding": "shortest distance across 1.89 Å (Al–O, the film's atom first); contacts within 1.17 times their covalent radii and 0.7 Å of both atoms' shortest: Al–O 4.4 per nm² at 1.89–1.96 Å, Co–O 4.4 per nm² at 2.05–2.20 Å, Co–Sc 4.4 per nm² at 2.53–3.07 Å, Al–Sc 2.9 per nm² at 2.76–2.92 Å", "structure": {"cell_A": [[8.523, 0.0, 0.0], [-2.841, 8.035, 0.0], [0.0, 0.0, 44.8]], "symbols": "Sc O O O Sc Sc O O O Sc O Sc O O Sc Sc O Sc O O Sc O O O Sc Sc O O O Sc O Sc O O Sc Sc O Sc O O Sc O O O Sc Sc O O O Sc O Sc O O Sc Sc O Sc O O Sc O O O Sc Sc O O O Sc O Sc O O Sc Sc O Sc O O Sc O O O Sc Sc O O O Sc O Sc O O Sc Sc O Sc O O Sc O O O Sc Sc O O O Sc O Sc O O Sc Sc O Sc O O Co Al Co Al Co Al Co Al Co Al Co Al Co Al Co Al Co Al Co Al Co Al Co Al Co Al Co Al Co Al Co Al Co Al Co Al Co Al Co Al Co Al Co Al Co Al Co Al Co Al Co Al Co Al Co Al Co Al Co Al Co Al Co Al Co Al Co Al Co Al Co Al", "substrate_atoms": 120, "positions_from_the_learned_potential_A": [[4.63, 2.94, 6.86], [0.31, 6.83, 6.74], [0.88, 1.27, 6.74], [5.25, 0.99, 6.83], [7.33, 1.28, 7.04], [1.64, 5.37, 7.02], [4.83, 7.36, 7.1], [6.53, 3.29, 7.06], [3.57, 4.7, 6.9], [-1.62, 7.32, 7.19], [0.82, 4.05, 8.22], [4.08, 0.16, 8.24], [3.53, 2.27, 8.38], [6.37, 5.71, 8.53], [1.43, 2.04, 8.55], [4.32, 6.02, 8.48], [2.2, 6.37, 8.65], [-1.22, 3.91, 8.84], [-0.64, 1.82, 8.91], [2.02, 0.05, 8.9], [1.65, 4.88, 10.11], [4.86, 7.3, 10.16], [4.85, 0.72, 10.14], [3.78, 4.79, 10.23], [4.06, 2.74, 10.36], [-1.64, 6.75, 10.33], [6.09, 3.16, 10.41], [1.9, 2.85, 10.49], [-0.4, 5.02, 10.49], [6.89, 1.13, 10.58], [-0.67, 7.93, 11.73], [4.06, 6.17, 11.8], [1.9, 5.99, 11.8], [-0.41, 2.16, 11.97], [-1.42, 4.02, 12.05], [4.26, 0.0, 12.05], [6.09, 5.88, 12.12], [1.62, 1.87, 12.3], [3.78, 2.05, 12.3], [6.35, 0.1, 12.37], [-1.22, 6.89, 13.54], [6.09, 3.02, 13.62], [3.78, 5.22, 13.63], [-0.41, 4.89, 13.7], [1.62, 5.31, 13.79], [7.31, 1.29, 13.79], [1.9, 3.25, 13.88], [0.82, 7.31, 13.95], [0.82, 0.73, 13.95], [4.06, 3.16, 14.04], [3.66, 8.03, 15.21], [6.9, 4.16, 15.28], [-2.17, 6.26, 15.28], [3.51, 1.68, 15.45], [4.26, 6.03, 15.53], [1.42, 2.01, 15.53], [-0.67, 2.34, 15.6], [1.62, 7.89, 15.78], [2.17, 5.8, 15.78], [4.86, 4.02, 15.85], [7.31, 0.86, 17.02], [2.02, 3.29, 17.1], [-0.82, 4.74, 17.11], [0.94, 0.77, 17.18], [-1.62, 6.74, 17.27], [4.06, 2.73, 17.27], [0.41, 7.17, 17.36], [4.74, 6.84, 17.43], [5.27, 1.0, 17.43], [1.22, 5.17, 17.52], [5.01, 3.92, 18.68], [1.22, 2.15, 18.76], [7.58, 1.97, 18.76], [2.43, 6.17, 18.93], [4.26, 0.0, 19.01], [-1.42, 4.02, 19.01], [3.25, 1.86, 19.08], [4.46, 5.88, 19.26], [-1.9, 6.07, 19.26], [0.67, 4.12, 19.33], [4.46, 2.87, 20.5], [0.41, 7.04, 20.58], [0.94, 1.2, 20.59], [5.27, 0.87, 20.66], [7.31, 1.29, 20.75], [1.62, 5.31, 20.75], [4.74, 7.27, 20.84], [6.5, 3.29, 20.91], [3.66, 4.74, 20.91], [-1.62, 7.17, 21.0], [0.79, 4.03, 22.14], [4.05, 0.15, 22.23], [3.53, 2.22, 22.24], [6.35, 5.7, 22.45], [1.42, 2.01, 22.41], [4.27, 6.02, 22.43], [2.19, 6.38, 22.53], [-1.21, 3.87, 22.69], [7.86, 1.78, 22.74], [2.0, 0.01, 22.87], [1.65, 4.92, 23.91], [4.83, 7.32, 24.1], [4.8, 0.74, 24.11], [3.8, 4.78, 24.05], [4.09, 2.75, 24.22], [-1.66, 6.7, 24.29], [6.12, 3.1, 24.32], [1.95, 2.87, 24.26], [-0.4, 5.0, 24.41], [6.85, 1.13, 24.47], [-0.85, 7.88, 25.8], [4.0, 6.2, 25.58], [1.98, 6.07, 25.52], [-0.39, 1.98, 25.87], [-1.34, 3.92, 25.87], [1.28, 7.88, 25.95], [5.93, 5.59, 25.94], [1.59, 1.82, 25.85], [3.7, 2.08, 26.33], [6.17, 0.34, 26.43], [1.35, 1.56, 37.91], [-0.07, 3.57, 38.06], [1.35, 3.56, 35.99], [-0.07, 1.55, 36.03], [1.35, 1.56, 34.03], [-0.07, 3.56, 34.04], [1.36, 3.56, 32.08], [-0.07, 1.55, 32.04], [1.34, 1.55, 30.08], [-0.06, 3.57, 30.13], [1.31, 3.5, 28.23], [-0.2, 1.6, 27.9], [-1.49, 5.58, 37.91], [5.61, 7.59, 38.06], [-1.49, 7.58, 35.99], [5.61, 5.57, 36.03], [-1.49, 5.57, 34.03], [5.61, 7.58, 34.04], [-1.51, 7.59, 32.06], [5.61, 5.58, 32.05], [-1.52, 5.59, 30.09], [5.62, 7.6, 29.94], [-1.34, 7.73, 27.97], [5.7, 5.63, 27.83], [7.03, 1.56, 37.91], [5.61, 3.57, 38.06], [7.03, 3.56, 35.99], [5.61, 1.55, 36.03], [7.03, 1.56, 34.03], [5.61, 3.56, 34.04], [7.02, 3.57, 32.07], [5.62, 1.55, 32.06], [7.03, 1.55, 30.06], [5.56, 3.57, 30.09], [7.0, 3.6, 28.3], [5.64, 1.56, 27.92], [4.19, 5.58, 37.91], [2.77, 7.59, 38.06], [4.19, 7.58, 35.99], [2.77, 5.57, 36.03], [4.19, 5.57, 34.03], [2.77, 7.58, 34.04], [4.21, 7.58, 32.06], [2.79, 5.57, 32.06], [4.22, 5.58, 30.04], [2.83, 7.58, 30.14], [4.05, 7.49, 28.1], [2.65, 5.51, 28.07], [4.19, 1.56, 37.91], [2.77, 3.57, 38.06], [4.19, 3.56, 35.99], [2.77, 1.55, 36.03], [4.19, 1.56, 34.03], [2.77, 3.56, 34.04], [4.19, 3.57, 32.07], [2.77, 1.56, 32.05], [4.23, 1.55, 30.11], [2.79, 3.57, 30.08], [4.18, 3.65, 28.08], [2.92, 1.63, 28.16], [1.35, 5.58, 37.91], [-0.07, 7.59, 38.06], [1.35, 7.58, 35.99], [-0.07, 5.57, 36.03], [1.35, 5.57, 34.03], [-0.07, 7.58, 34.04], [1.35, 7.58, 32.07], [-0.08, 5.58, 32.07], [1.35, 5.57, 30.16], [-0.14, 7.59, 30.12], [1.33, 7.57, 28.41], [-0.03, 5.56, 28.15]], "relaxed_positions_A": [[4.63, 2.94, 6.86], [0.31, 6.83, 6.74], [0.88, 1.27, 6.74], [5.25, 0.99, 6.83], [7.33, 1.28, 7.04], [1.64, 5.37, 7.02], [4.83, 7.36, 7.1], [6.53, 3.29, 7.06], [3.57, 4.7, 6.9], [-1.62, 7.32, 7.19], [0.82, 4.05, 8.22], [4.08, 0.16, 8.24], [3.53, 2.27, 8.38], [6.37, 5.71, 8.53], [1.43, 2.04, 8.55], [4.32, 6.02, 8.48], [2.2, 6.37, 8.65], [-1.22, 3.91, 8.84], [-0.64, 1.82, 8.91], [2.02, 0.05, 8.9], [1.65, 4.88, 10.11], [4.86, 7.3, 10.16], [4.85, 0.72, 10.14], [3.78, 4.79, 10.23], [4.06, 2.74, 10.36], [-1.64, 6.75, 10.33], [6.09, 3.16, 10.41], [1.9, 2.85, 10.49], [-0.4, 5.02, 10.49], [6.89, 1.13, 10.58], [-0.67, 7.93, 11.73], [4.06, 6.17, 11.8], [1.9, 5.99, 11.8], [-0.41, 2.16, 11.97], [-1.42, 4.02, 12.05], [4.26, 0.0, 12.05], [6.09, 5.88, 12.12], [1.62, 1.87, 12.3], [3.78, 2.05, 12.3], [6.35, 0.1, 12.37], [-1.22, 6.89, 13.54], [6.09, 3.02, 13.62], [3.78, 5.22, 13.63], [-0.41, 4.89, 13.7], [1.62, 5.31, 13.79], [7.31, 1.29, 13.79], [1.9, 3.25, 13.88], [0.82, 7.31, 13.95], [0.82, 0.73, 13.95], [4.06, 3.16, 14.04], [3.66, 8.03, 15.21], [6.9, 4.16, 15.28], [-2.17, 6.26, 15.28], [3.51, 1.68, 15.45], [4.26, 6.03, 15.53], [1.42, 2.01, 15.53], [-0.67, 2.34, 15.6], [1.62, 7.89, 15.78], [2.17, 5.8, 15.78], [4.86, 4.02, 15.85], [7.31, 0.86, 17.02], [2.02, 3.29, 17.1], [-0.82, 4.74, 17.11], [0.94, 0.77, 17.18], [-1.62, 6.74, 17.27], [4.06, 2.73, 17.27], [0.41, 7.17, 17.36], [4.74, 6.84, 17.43], [5.27, 1.0, 17.43], [1.22, 5.17, 17.52], [5.01, 3.92, 18.68], [1.22, 2.15, 18.76], [7.58, 1.97, 18.76], [2.43, 6.17, 18.93], [4.26, 0.0, 19.01], [-1.42, 4.02, 19.01], [3.25, 1.86, 19.08], [4.46, 5.88, 19.26], [-1.9, 6.07, 19.26], [0.67, 4.12, 19.33], [4.46, 2.87, 20.5], [0.41, 7.04, 20.58], [0.94, 1.2, 20.59], [5.27, 0.87, 20.66], [7.31, 1.29, 20.75], [1.62, 5.31, 20.75], [4.74, 7.27, 20.84], [6.5, 3.29, 20.91], [3.66, 4.74, 20.91], [-1.62, 7.17, 21.0], [0.78, 4.03, 22.13], [4.04, 0.14, 22.24], [3.51, 2.22, 22.22], [6.34, 5.72, 22.44], [1.43, 2.02, 22.44], [4.26, 6.01, 22.47], [2.19, 6.37, 22.5], [-1.23, 3.89, 22.71], [7.84, 1.76, 22.69], [2.0, -0.0, 22.88], [1.64, 4.91, 23.93], [4.79, 7.28, 24.17], [4.82, 0.73, 24.09], [3.79, 4.76, 24.07], [4.04, 2.72, 24.25], [-1.66, 6.68, 24.34], [6.08, 3.13, 24.26], [1.91, 2.85, 24.27], [-0.41, 5.0, 24.4], [6.85, 1.16, 24.35], [-0.86, 7.84, 25.86], [4.0, 6.12, 25.65], [2.01, 6.19, 25.41], [-0.44, 2.02, 25.62], [-1.33, 3.87, 25.88], [1.23, 7.95, 25.92], [5.97, 5.57, 25.98], [1.51, 1.79, 25.91], [3.6, 1.98, 26.19], [5.98, 0.37, 26.88], [1.74, 1.7, 38.09], [0.32, 3.71, 38.24], [1.74, 3.7, 36.16], [0.32, 1.69, 36.21], [1.75, 1.69, 34.21], [0.32, 3.7, 34.22], [1.75, 3.7, 32.24], [0.33, 1.68, 32.22], [1.76, 1.66, 30.25], [0.33, 3.7, 30.3], [1.67, 3.63, 28.36], [0.24, 1.69, 28.37], [-1.1, 5.71, 38.09], [6.01, 7.73, 38.24], [-1.1, 7.72, 36.16], [6.0, 5.71, 36.21], [-1.1, 5.71, 34.21], [6.01, 7.72, 34.22], [-1.1, 7.72, 32.21], [6.01, 5.72, 32.22], [-1.11, 5.74, 30.22], [6.01, 7.7, 30.14], [-1.03, 7.81, 28.05], [6.03, 5.75, 27.9], [7.43, 1.7, 38.09], [6.01, 3.71, 38.24], [7.43, 3.7, 36.16], [6.0, 1.69, 36.21], [7.43, 1.69, 34.21], [6.01, 3.7, 34.22], [7.42, 3.7, 32.24], [6.0, 1.69, 32.24], [7.4, 1.68, 30.28], [6.0, 3.72, 30.28], [7.42, 3.74, 28.4], [6.05, 1.76, 28.16], [4.59, 5.71, 38.09], [3.16, 7.73, 38.24], [4.58, 7.72, 36.16], [3.16, 5.71, 36.21], [4.59, 5.71, 34.21], [3.16, 7.72, 34.22], [4.6, 7.72, 32.23], [3.17, 5.71, 32.23], [4.62, 5.72, 30.26], [3.18, 7.71, 30.3], [4.42, 7.59, 28.26], [3.11, 5.56, 28.36], [4.59, 1.7, 38.09], [3.16, 3.71, 38.24], [4.58, 3.7, 36.16], [3.16, 1.69, 36.21], [4.59, 1.69, 34.21], [3.16, 3.7, 34.22], [4.58, 3.71, 32.24], [3.17, 1.69, 32.22], [4.61, 1.69, 30.23], [3.17, 3.68, 30.25], [4.65, 3.75, 28.38], [3.28, 1.8, 28.12], [1.74, 5.71, 38.09], [0.32, 7.73, 38.24], [1.74, 7.72, 36.16], [0.32, 5.71, 36.21], [1.75, 5.71, 34.21], [0.32, 7.72, 34.22], [1.73, 7.72, 32.23], [0.31, 5.72, 32.23], [1.72, 5.72, 30.3], [0.32, 7.73, 30.17], [1.87, 7.64, 28.36], [0.35, 5.69, 28.22]], "largest_force_eV_per_A": 0.059}, "notes_on_the_results": {"warnings": ["The crystals have begun to react or mix, and the values include that. These atoms have lost at least half of their shortest bonds to their own crystal, and are bonded to the other: 1 O of Sc₂O₃ (from Sc to Al)."]}, "run_times": ["structure search with the learned potential PET-MAD and D3 (192 atoms): 556 s on 16 vCPUs (AMD EPYC).", "r²SCAN+rVV10 potentials and edges of a bulk crystal in our DFT code (40 atoms): 10 s on 16 vCPUs (Intel Xeon).", "HSE06 band edges of a bulk crystal in our DFT code (40 atoms): 41 s on 60 vCPUs (AMD EPYC).", "r²SCAN+rVV10 relaxation of a slab in our DFT code, 6 runs (72 to 192 atoms): 35 to 1,329 s each on 16 vCPUs (AMD EPYC).", "r²SCAN+rVV10 single point of a slab in our DFT code, 5 runs (72 to 192 atoms): 42 to 399 s each on 16 vCPUs (AMD EPYC)."]}